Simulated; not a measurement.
{"series": "On bare NiO(100), one Ni atom takes 2 Cl and then one NH₃ after another", "what_changes": "their number", "about": "These values are gathered from the members' own records, and the series may have further members that aren't given here. A pair of members is compared in the methods that have both. The methods disagree on it if two put it in opposite orders, each by more than any stated margin, and it's otherwise too close to tell if one is within that margin. Signs are counted likewise. A percentage is null where the mean size is within the margin. Agreement between methods doesn't show that they're right.", "quantities": [{"quantity": "the energy to take up the last ligand, in eV", "methods_and_checks": ["A model of a step in thermal atomic layer etching. Materials and reagents are varied systematically, so this pair needn't be a known or workable etch. Each value is the energy of its equation's right side less the left, so a large positive one is a very unfavourable step. What isn't in square brackets is a gas. Each gas is the one written molecule, though some would condense or form dimers, as those of Al and Ga do strongly. Plane-wave PAW DFT, with no zero-point terms. Learned potentials proposed the structures, r²SCAN+rVV10 converged them, and any other method is a single point on those. RPBE has no dispersion term, so can put a state that dispersion binds, as it does a large adsorbed molecule, far too high. This sort of step hasn't been checked against measurements on surfaces. With two or more ligands on the atom, one search alone can miss a far lower form. "], "members": [{"member": "1", "note": "[Ni with 2 Cl, 2 H] + NH₃ → [Ni with 2 Cl and 1 NH₃, 2 H]. HSE06-D3(BJ) is less sure here.", "r²SCAN+rVV10": -1.11, "HSE06-D3(BJ)": -0.99, "rev-vdW-DF2": -0.94, "RPBE": -0.39, "ωB97M-V": -1.06}, {"member": "2", "note": "[Ni with 2 Cl and 1 NH₃, 2 H] + NH₃ → [Ni with 2 Cl and 2 NH₃, 2 H]. With 2 Cl and 2 NH₃, a form with a ligand on a neighbouring atom may lie lower. With 2 Cl and 2 NH₃, the Ni atom has moved 2.8 Å from its site, and is already partly removed. HSE06-D3(BJ) is less sure here.", "r²SCAN+rVV10": -0.78, "HSE06-D3(BJ)": -0.65, "rev-vdW-DF2": -0.68, "RPBE": -0.16, "ωB97M-V": -0.74}], "agreement": {"margin": 0.03, "all methods but RPBE": {"on_each_member's_sign": {"agree": 2, "disagree": 0}, "on_each_pair's_order": {"agree": 1, "disagree": 0}}, "all methods": {"on_each_member's_sign": {"agree": 2, "disagree": 0}, "on_each_pair's_order": {"agree": 1, "disagree": 0}}, "HSE06-D3(BJ) against r²SCAN+rVV10": {"on_each_member's_sign": {"agree": 2, "disagree": 0}, "on_each_pair's_order": {"agree": 1, "disagree": 0}, "mean_difference": 0.125, "mean_absolute_difference_as_percent_of_the_mean_size": 13.2, "mean_absolute_difference_in_changes_between_members_as_percent_of_their_mean_size": 3.0}, "rev-vdW-DF2 against r²SCAN+rVV10": {"on_each_member's_sign": {"agree": 2, "disagree": 0}, "on_each_pair's_order": {"agree": 1, "disagree": 0}, "mean_difference": 0.135, "mean_absolute_difference_as_percent_of_the_mean_size": 14.3, "mean_absolute_difference_in_changes_between_members_as_percent_of_their_mean_size": 21.2}, "ωB97M-V against r²SCAN+rVV10": {"on_each_member's_sign": {"agree": 2, "disagree": 0}, "on_each_pair's_order": {"agree": 1, "disagree": 0}, "mean_difference": 0.045, "mean_absolute_difference_as_percent_of_the_mean_size": 4.8, "mean_absolute_difference_in_changes_between_members_as_percent_of_their_mean_size": 3.0}, "RPBE against r²SCAN+rVV10": {"on_each_member's_sign": {"agree": 2, "disagree": 0}, "on_each_pair's_order": {"agree": 1, "disagree": 0}, "mean_difference": 0.67, "mean_absolute_difference_as_percent_of_the_mean_size": 70.9, "mean_absolute_difference_in_changes_between_members_as_percent_of_their_mean_size": 30.3}}}, {"quantity": "the energy for the atom to leave with its ligands, in eV", "methods_and_checks": ["A model of a step in thermal atomic layer etching. Materials and reagents are varied systematically, so this pair needn't be a known or workable etch. Each value is the energy of its equation's right side less the left, so a large positive one is a very unfavourable step. What isn't in square brackets is a gas. Each gas is the one written molecule, though some would condense or form dimers, as those of Al and Ga do strongly. Plane-wave PAW DFT, with no zero-point terms. Learned potentials proposed the structures, r²SCAN+rVV10 converged them, and any other method is a single point on those. RPBE has no dispersion term, so can put a state that dispersion binds, as it does a large adsorbed molecule, far too high. This sort of step hasn't been checked against measurements on surfaces. With two or more ligands on the atom, one search alone can miss a far lower form. "], "members": [{"member": "1", "note": "[Ni with 2 Cl and 1 NH₃, 2 H] → [vacancy, 2 H] + NiCl₂(NH₃). HSE06-D3(BJ) is less sure here.", "r²SCAN+rVV10": 2.99, "HSE06-D3(BJ)": 2.97, "rev-vdW-DF2": 2.39, "RPBE": 0.89, "ωB97M-V": 2.86}, {"member": "2", "note": "[Ni with 2 Cl and 2 NH₃, 2 H] → [vacancy, 2 H] + NiCl₂(NH₃)₂. With 2 Cl and 2 NH₃, a form with a ligand on a neighbouring atom may lie lower. With 2 Cl and 2 NH₃, the Ni atom has moved 2.8 Å from its site, and is already partly removed. In r²SCAN+rVV10 another spin of NiCl₂(NH₃)₂ lies within 0.3 eV, which the other methods didn't calculate and may prefer. The Ni ion's spin changes, on which methods differ much. HSE06-D3(BJ) is less sure here.", "r²SCAN+rVV10": 2.6, "HSE06-D3(BJ)": 2.65, "rev-vdW-DF2": 1.51, "RPBE": 0.05, "ωB97M-V": 2.59}], "agreement": {"margin": 0.03, "all methods but RPBE": {"on_each_member's_sign": {"agree": 2, "disagree": 0}, "on_each_pair's_order": {"agree": 1, "disagree": 0}}, "all methods": {"on_each_member's_sign": {"agree": 2, "disagree": 0}, "on_each_pair's_order": {"agree": 1, "disagree": 0}}, "HSE06-D3(BJ) against r²SCAN+rVV10": {"on_each_member's_sign": {"agree": 2, "disagree": 0}, "on_each_pair's_order": {"agree": 1, "disagree": 0}, "mean_difference": 0.015, "mean_absolute_difference_as_percent_of_the_mean_size": 1.3, "mean_absolute_difference_in_changes_between_members_as_percent_of_their_mean_size": 17.9}, "rev-vdW-DF2 against r²SCAN+rVV10": {"on_each_member's_sign": {"agree": 2, "disagree": 0}, "on_each_pair's_order": {"agree": 1, "disagree": 0}, "mean_difference": -0.845, "mean_absolute_difference_as_percent_of_the_mean_size": 30.2, "mean_absolute_difference_in_changes_between_members_as_percent_of_their_mean_size": 125.6}, "ωB97M-V against r²SCAN+rVV10": {"on_each_member's_sign": {"agree": 2, "disagree": 0}, "on_each_pair's_order": {"agree": 1, "disagree": 0}, "mean_difference": -0.07, "mean_absolute_difference_as_percent_of_the_mean_size": 2.5, "mean_absolute_difference_in_changes_between_members_as_percent_of_their_mean_size": 30.8}, "RPBE against r²SCAN+rVV10": {"on_each_member's_sign": {"agree": 2, "disagree": 0}, "on_each_pair's_order": {"agree": 1, "disagree": 0}, "mean_difference": -2.33, "mean_absolute_difference_as_percent_of_the_mean_size": 83.2, "mean_absolute_difference_in_changes_between_members_as_percent_of_their_mean_size": 115.4}}}, {"quantity": "the energy of the whole removal from this site, in eV", "methods_and_checks": ["A model of a step in thermal atomic layer etching. Materials and reagents are varied systematically, so this pair needn't be a known or workable etch. Each value is the energy of its equation's right side less the left, so a large positive one is a very unfavourable step. What isn't in square brackets is a gas. Each gas is the one written molecule, though some would condense or form dimers, as those of Al and Ga do strongly. Plane-wave PAW DFT, with no zero-point terms. Learned potentials proposed the structures, r²SCAN+rVV10 converged them, and any other method is a single point on those. RPBE has no dispersion term, so can put a state that dispersion binds, as it does a large adsorbed molecule, far too high. This sort of step hasn't been checked against measurements on surfaces. With two or more ligands on the atom, one search alone can miss a far lower form. "], "members": [{"member": "1", "note": "[surface] + 2 HCl + NH₃ → [vacancy, 2 H] + NiCl₂(NH₃). HSE06-D3(BJ) is less sure here.", "r²SCAN+rVV10": -0.63, "HSE06-D3(BJ)": -0.56, "rev-vdW-DF2": -0.87, "RPBE": -0.92, "ωB97M-V": -0.45}, {"member": "2", "note": "[surface] + 2 HCl + 2 NH₃ → [vacancy, 2 H] + NiCl₂(NH₃)₂. In r²SCAN+rVV10 another spin of NiCl₂(NH₃)₂ lies within 0.3 eV, which the other methods didn't calculate and may prefer. The Ni ion's spin changes, on which methods differ much. HSE06-D3(BJ) is less sure here.", "r²SCAN+rVV10": -1.8, "HSE06-D3(BJ)": -1.53, "rev-vdW-DF2": -2.42, "RPBE": -1.92, "ωB97M-V": -1.46}], "agreement": {"margin": 0.03, "all methods but RPBE": {"on_each_member's_sign": {"agree": 2, "disagree": 0}, "on_each_pair's_order": {"agree": 1, "disagree": 0}}, "all methods": {"on_each_member's_sign": {"agree": 2, "disagree": 0}, "on_each_pair's_order": {"agree": 1, "disagree": 0}}, "HSE06-D3(BJ) against r²SCAN+rVV10": {"on_each_member's_sign": {"agree": 2, "disagree": 0}, "on_each_pair's_order": {"agree": 1, "disagree": 0}, "mean_difference": 0.17, "mean_absolute_difference_as_percent_of_the_mean_size": 14.0, "mean_absolute_difference_in_changes_between_members_as_percent_of_their_mean_size": 17.1}, "rev-vdW-DF2 against r²SCAN+rVV10": {"on_each_member's_sign": {"agree": 2, "disagree": 0}, "on_each_pair's_order": {"agree": 1, "disagree": 0}, "mean_difference": -0.43, "mean_absolute_difference_as_percent_of_the_mean_size": 35.4, "mean_absolute_difference_in_changes_between_members_as_percent_of_their_mean_size": 32.5}, "ωB97M-V against r²SCAN+rVV10": {"on_each_member's_sign": {"agree": 2, "disagree": 0}, "on_each_pair's_order": {"agree": 1, "disagree": 0}, "mean_difference": 0.26, "mean_absolute_difference_as_percent_of_the_mean_size": 21.4, "mean_absolute_difference_in_changes_between_members_as_percent_of_their_mean_size": 13.7}, "RPBE against r²SCAN+rVV10": {"on_each_member's_sign": {"agree": 2, "disagree": 0}, "on_each_pair's_order": {"agree": 1, "disagree": 0}, "mean_difference": -0.205, "mean_absolute_difference_as_percent_of_the_mean_size": 16.9, "mean_absolute_difference_in_changes_between_members_as_percent_of_their_mean_size": 14.5}}}, {"quantity": "the energy of the whole removal from the bulk crystal, in eV", "methods_and_checks": ["A model of a step in thermal atomic layer etching. Materials and reagents are varied systematically, so this pair needn't be a known or workable etch. Each value is the energy of its equation's right side less the left, so a large positive one is a very unfavourable step. What isn't in square brackets is a gas. Each gas is the one written molecule, though some would condense or form dimers, as those of Al and Ga do strongly. Plane-wave PAW DFT, with no zero-point terms. Learned potentials proposed the structures, r²SCAN+rVV10 converged them, and any other method is a single point on those. RPBE has no dispersion term, so can put a state that dispersion binds, as it does a large adsorbed molecule, far too high. This sort of step hasn't been checked against measurements on surfaces. With two or more ligands on the atom, one search alone can miss a far lower form. "], "members": [{"member": "1", "note": "[Ni's share of the crystal] + 2 HCl + NH₃ → NiCl₂(NH₃) + H₂O.", "r²SCAN+rVV10": -0.21, "HSE06-D3(BJ)": -0.35, "rev-vdW-DF2": -0.54, "RPBE": -1.23, "ωB97M-V": -0.2}, {"member": "2", "note": "[Ni's share of the crystal] + 2 HCl + 2 NH₃ → NiCl₂(NH₃)₂ + H₂O. In r²SCAN+rVV10 another spin of NiCl₂(NH₃)₂ lies within 0.3 eV, which the other methods didn't calculate and may prefer. The Ni ion's spin changes, on which methods differ much.", "r²SCAN+rVV10": -1.38, "HSE06-D3(BJ)": -1.33, "rev-vdW-DF2": -2.1, "RPBE": -2.22, "ωB97M-V": -1.21}], "agreement": {"margin": 0.03, "all methods but RPBE": {"on_each_member's_sign": {"agree": 2, "disagree": 0}, "on_each_pair's_order": {"agree": 1, "disagree": 0}}, "all methods": {"on_each_member's_sign": {"agree": 2, "disagree": 0}, "on_each_pair's_order": {"agree": 1, "disagree": 0}}, "HSE06-D3(BJ) against r²SCAN+rVV10": {"on_each_member's_sign": {"agree": 2, "disagree": 0}, "on_each_pair's_order": {"agree": 1, "disagree": 0}, "mean_difference": -0.045, "mean_absolute_difference_as_percent_of_the_mean_size": 11.9, "mean_absolute_difference_in_changes_between_members_as_percent_of_their_mean_size": 16.2}, "rev-vdW-DF2 against r²SCAN+rVV10": {"on_each_member's_sign": {"agree": 2, "disagree": 0}, "on_each_pair's_order": {"agree": 1, "disagree": 0}, "mean_difference": -0.525, "mean_absolute_difference_as_percent_of_the_mean_size": 66.0, "mean_absolute_difference_in_changes_between_members_as_percent_of_their_mean_size": 33.3}, "ωB97M-V against r²SCAN+rVV10": {"on_each_member's_sign": {"agree": 2, "disagree": 0}, "on_each_pair's_order": {"agree": 1, "disagree": 0}, "mean_difference": 0.09, "mean_absolute_difference_as_percent_of_the_mean_size": 11.3, "mean_absolute_difference_in_changes_between_members_as_percent_of_their_mean_size": 13.7}, "RPBE against r²SCAN+rVV10": {"on_each_member's_sign": {"agree": 2, "disagree": 0}, "on_each_pair's_order": {"agree": 1, "disagree": 0}, "mean_difference": -0.93, "mean_absolute_difference_as_percent_of_the_mean_size": 117.0, "mean_absolute_difference_in_changes_between_members_as_percent_of_their_mean_size": 15.4}}}]}